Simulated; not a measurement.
{"series": "Local modes of N_O–H_i in monoclinic HfO₂, by charge", "what_changes": "the charge", "about": "These values are gathered from the members' own records, and the series may have further members that aren't given here. A pair of members is compared in the methods that have both. The methods disagree on it if two put it in opposite orders, each by more than any stated margin, and it's otherwise too close to tell if one is within that margin. Signs are counted likewise. A percentage is null where the mean size is within the margin. Agreement between methods doesn't show that they're right.", "quantities": [{"quantity": "the harmonic wavenumber of the highest local vibrational mode of the defect's light atoms and their neighbours, in cm⁻¹", "methods_and_checks": ["Plane-wave PAW DFT in VASP, by finite displacements, in cells of 64 to 224 sites. Each method relaxes the defect itself, on one fixed lattice. A mode counts as local only outside the host's phonon bands, so a defect with none may still vibrate faster than one whose mode lies in a gap between them. Another method's value is for the mode that is highest in r²SCAN, though it may not be that method's own highest. It's r²SCAN's value times their ratio, which may be from a smaller cell or fewer k-points. A small v is a vacancy. For modes of H, r²SCAN passed a check against 43 measured lines, mostly stretches, in Si, Ge, III–V and II–VI compounds and oxides. Taking the anharmonic fundamental where one is given, it was 3.3% off on average and 12% at worst, and its changes between defects in one host were 15% off, with the right sign in all 61 that were over 3%. Ten of those stretches have only a harmonic value, which was 5% too high on average. With the same anharmonic shifts, HSE06 was about 4% off (mostly too high), PBEsol 6% (mostly too low) and RPBE 3%."], "members": [{"member": "0", "note": "In r²SCAN it lies 313% above the host's phonon bands. The light atom with the largest share is H (94%), which is nearest to N at 1.02 Å and Hf at 2.38 Å.", "r²SCAN": 3385.0, "HSE06": 3421.0, "PBEsol": 3247.0, "RPBE": 3346.0}, {"member": "+2", "note": "In r²SCAN it lies 315% above the host's phonon bands. The light atom with the largest share is H (93%), which is nearest to N at 1.02 Å.", "r²SCAN": 3402.0, "HSE06": 3451.0, "PBEsol": 3243.0, "RPBE": 3343.0}], "agreement": {"margin": 10.0, "all methods": {"on_each_member's_sign": {"agree": 2, "disagree": 0}, "on_each_pair's_order": {"agree": 0, "disagree": 0, "too_close_to_tell": 1}}, "HSE06 against r²SCAN": {"on_each_member's_sign": {"agree": 2, "disagree": 0}, "on_each_pair's_order": {"agree": 1, "disagree": 0}, "mean_difference": 42.5, "mean_absolute_difference_as_percent_of_the_mean_size": 1.3, "mean_absolute_difference_in_changes_between_members_as_percent_of_their_mean_size": 76.5}, "PBEsol against r²SCAN": {"on_each_member's_sign": {"agree": 2, "disagree": 0}, "on_each_pair's_order": {"agree": 0, "disagree": 0, "too_close_to_tell": 1}, "mean_difference": -148.0, "mean_absolute_difference_as_percent_of_the_mean_size": 4.4, "mean_absolute_difference_in_changes_between_members_as_percent_of_their_mean_size": 123.5}, "RPBE against r²SCAN": {"on_each_member's_sign": {"agree": 2, "disagree": 0}, "on_each_pair's_order": {"agree": 0, "disagree": 0, "too_close_to_tell": 1}, "mean_difference": -49.0, "mean_absolute_difference_as_percent_of_the_mean_size": 1.4, "mean_absolute_difference_in_changes_between_members_as_percent_of_their_mean_size": 117.6}}}]}